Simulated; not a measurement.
{"property": "migration barrier, by several methods", "host": "InGaAs2", "host_structure": "ordered zinc-blende", "defect": "interstitial La", "charge": 3, "unpaired_electrons": 0, "definition": "The highest point of the lowest path that was found on which the guest can travel without end in at least one direction, counted from the defect's lowest form (a form is a relaxed local minimum), at a fixed charge and spin. As for diffusion in equilibrium, the path needn't pass through that form, though a guest that starts there has to get out of it first. The guest may take a host atom's site while that atom stays beside it (within 3.3 Å for the lowest form, unless the path has a lower one, and about 4.7 Å on the way, or 0.3 Å more in the larger cell). It leaves out the energy to form the defect, and any trapping at others. That path is r²SCAN's, for travel within the (0 0 1) plane. Only this charge was tried. It needn't be the stable one at a given Fermi level.", "in_every_method": "The structures are r²SCAN's, in fixed supercells on the host's r²SCAN lattice, and the other methods' values are at those. A method shares the doubts of those that it builds on. There is no zero-point, thermal or spin–orbit term, and the two functionals have no added dispersion term. The values are for supercells with no spin polarisation, and a state with opposite moments on two parts of the defect can be lower. A charged cell has a uniform background, and no correction, which would nearly cancel in a barrier.", "check_against_measurements": "The measured barriers were of guests and vacancies, mostly in silicon, all under 2.1 eV, and none of a halogen. RPA+ and CCSD(T) came no nearer than r²SCAN. The search can miss a lower form or path, which no later method would mend, and a measured barrier can include trapping or be along a harder direction.", "methods": [{"method": "r²SCAN", "program": "dft", "how": "Plane-wave PAW DFT, on the host's r²SCAN lattice, with the supercell fixed and all atoms free. Forms were relaxed from many starts and joined by climbing-image elastic bands, in r²SCAN at 420 eV, in 64 sites with 2×2×2 k-points. The search then went on from its low forms and hops in 144 sites with one mean-value k-point. In all it took 103 relaxations and 50 bands in r²SCAN. r²SCAN's barrier is from single points on the deciding structures, at 520 eV with 2×2×2 k-points. Those runs were made earlier, and aren't among the times below.", "known_error": "It missed 20 measured barriers in covalent semiconductors by 0.11 eV on average (at worst 0.75 too low).", "barrier_eV": 0.78}, {"method": "HSE06", "program": "dft", "how": "r²SCAN's value, plus the change from r²SCAN to HSE06 in self-consistent single points, in 64 sites at 520 eV with 2×2×2 k-points.", "known_error": "It missed 20 measured barriers in covalent semiconductors by 0.14 eV on average (at worst 0.76 too low).", "barrier_eV": 0.84}, {"method": "RPA+ on r²SCAN's orbitals", "program": "dft", "how": "r²SCAN's value, plus the change from r²SCAN to exact exchange with random-phase correlation and a local short-range correction, evaluated once on r²SCAN's orbitals. That is for the whole cell of 64 sites at 500 eV, without the cores' correlation, at the one k-point (½, ½, 0).", "known_error": "It missed 19 measured barriers in covalent semiconductors by 0.11 eV on average (at worst 0.78 too low). Another k-point moved its change by up to 0.24 eV in a test with a small gap, and by 0.03 or less in four others.", "barrier_eV": 0.78, "each_run_with_its_scf": ["42.3 minutes on 32 vCPUs, with 27 GiB", "33.9 minutes on 32 vCPUs, with 28 GiB"]}, {"method": "RPA+ on HSE06's orbitals", "program": "dft", "how": "HSE06's value, plus the change from HSE06 to exact exchange with random-phase correlation and a local short-range correction, evaluated once on HSE06's orbitals. That is for the whole cell of 64 sites at 500 eV, without the cores' correlation, at the one k-point (½, ½, 0).", "known_error": "It missed 20 measured barriers in covalent semiconductors by 0.11 eV on average (at worst 0.77 too low). Other k-points moved its change by up to 0.05 eV in five hops in Si and Ge.", "doubts": ["Some of these results are doubtful; see the notes after them."], "barrier_eV": 0.78, "each_run_with_its_scf": ["65.2 minutes on 60 vCPUs, with 49 GiB", "50.8 minutes on 60 vCPUs, with 49 GiB"], "notes_on_the_results": {"doubts": ["The program warned of gap_may_close, as given below."]}}, {"method": "CCSD(T) embedded in RPA+", "program": "dft", "how": "The value in RPA+ on HSE06's orbitals, plus the change when coupled cluster with singles, doubles and perturbative triples replaces it for a region around the defect, in the same cell and at the same k-point. It keeps about 8 to 11 virtual natural orbitals for each occupied one, with an MP2 correction for more. The rest of the crystal stays in RPA+.", "known_error": "It missed 20 measured barriers in covalent semiconductors by 0.11 eV on average (at worst 0.73 too low). A larger region or more virtual orbitals moved it by up to 0.03 eV in five simple closed-shell hops.", "why_null": "It wasn't run, since a region of whole shells, with all the nearest neighbours of the atoms that change, would have over about 48 occupied orbitals, the limit that was set for these machines' memory.", "barrier_eV": null}], "warnings_in_those_runs": {"gap_may_close": "In an SCF for embedding: The band gap may be spurious or overestimated because this calculation uses exact exchange with too few k-points."}, "structures": {"about": "r²SCAN's places in the smaller cell, in Å, of the atoms near the change, at the minimum and then at the saddle, where like atoms are paired by nearness. The saddle needn't lie beside the minimum, so the arrows needn't show a single hop, and an atom's periodic image may be nearer to the guest than the place that is shown.", "unit_cell_ang": [[4.153, 0.0, 0.0], [0.0, 4.153, 0.0], [0.0, 0.0, 5.924]], "supercell_ang": [[0.0, 0.0, 11.847], [8.305, 8.305, 5.924], [-8.305, 8.305, -5.924]], "atoms": ["La 0.00 0.00 0.00 → -0.04 0.50 0.26", "Ga 0.01 2.37 1.71 → 1.48 2.98 1.88", "As 0.01 4.35 2.98 → 0.03 4.42 3.04", "As 2.14 2.09 0.10 → 2.51 2.05 -0.10", "As 0.01 0.00 2.96 → 0.08 -0.06 3.04", "As -2.13 2.09 0.11 → -2.32 2.15 0.02", "As 4.14 4.14 2.83 → 4.01 4.05 2.80", "Ga 0.01 -2.39 1.69 → 0.01 -2.24 1.68", "As -2.13 -2.11 0.11 → -2.05 -2.00 0.09", "As 2.14 -2.10 0.10 → 2.06 -2.06 0.13", "In -2.47 -0.01 -1.74 → -2.49 0.06 -1.66", "In 2.47 -0.01 -1.75 → 2.28 -0.27 -1.82", "As 0.00 -0.01 -3.06 → -0.09 0.00 -3.01", "Ga 4.20 2.06 1.51 → 4.44 1.95 1.49", "In 2.14 4.16 4.50 → 2.09 4.26 4.70"]}, "run_times": ["r²SCAN single point, in the DFT code, 2 runs (65 atoms): 36 to 39 s each on 16 vCPUs (AMD EPYC, Intel Xeon).", "HSE06 single point, in the DFT code, 2 runs (65 atoms): 213 to 279 s each on 16 vCPUs (AMD EPYC).", "RPA+ single point on r²SCAN's orbitals, in the DFT code, 2 runs (65 atoms): 2,035 to 2,541 s each on 32 vCPUs (AMD EPYC).", "RPA+ single point on HSE06's orbitals, in the DFT code, with no result, 2 runs (65 atoms): 1,042 to 1,111 s each on 32 vCPUs (AMD EPYC).", "RPA+ single point on HSE06's orbitals, in the DFT code, 2 runs (65 atoms): 3,049 to 3,913 s each on 60 vCPUs (Intel Xeon)."]}